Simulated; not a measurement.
{"series": "Ordered monolayers: R–COOH → RCOO* + H*; bare monoclinic HfO₂(001); 2.53 molecules per nm²", "what_changes": "the tail", "about": "These values are gathered from the members' own records, and the series may have further members that aren't given here. A pair of members is compared in the methods that have both. The methods disagree on it if two put it in opposite orders, each by more than any stated margin, and it's otherwise too close to tell if one is within that margin. Signs are counted likewise. A percentage is null where the mean size is within the margin. Agreement between methods doesn't show that they're right.", "quantities": [{"quantity": "the energy of the equation, per molecule, in eV", "methods_and_checks": ["Plane-wave PAW DFT in VASP 6.6.1, at 0 K with no vibrations. rev-vdW-DF2 relaxed the structures, and r²SCAN+rVV10, optB88-vdW and BEEF-vdW are single points on those. These calculations missed our marks against measured monolayers, as their changes of work function are off by 69 to 87%, mostly too negative, and their energies are unchecked. A second, harder search of 55 random layers found a packing over 0.1 eV lower for 3 of them, by up to 0.3 eV (16%). It moved their changes of work function, which depend strongly on the packing, by about 0.14 eV (12%) on average, and by up to 1.6 eV."], "members": [{"member": "R = ethyl", "note": "One of the face's O has moved by 2.1 Å under the layer, and the values include that change of the face.", "rev-vdW-DF2": -2.68, "r²SCAN+rVV10": -3.0, "optB88-vdW": -2.88, "BEEF-vdW": -2.18}, {"member": "R = butyl", "note": "One of the face's O has moved by 2.1 Å under the layer, and the values include that change of the face.", "rev-vdW-DF2": -2.79, "r²SCAN+rVV10": -3.1, "optB88-vdW": -3.04, "BEEF-vdW": -2.26}, {"member": "R = 1H,1H,2H,2H-perfluorohexyl", "note": "One of the face's O has moved by 2.1 Å under the layer, and the values include that change of the face.", "rev-vdW-DF2": -2.99, "r²SCAN+rVV10": -3.37, "optB88-vdW": -3.39, "BEEF-vdW": -2.59}, {"member": "R = pentafluorophenyl", "note": "One of the face's O has moved by 2.0 Å under the layer, and the values include that change of the face.", "rev-vdW-DF2": -2.94, "r²SCAN+rVV10": -3.33, "optB88-vdW": -3.24, "BEEF-vdW": -2.44}, {"member": "R = phenyl", "note": "One of the face's O has moved by 2.1 Å under the layer, and the values include that change of the face.", "rev-vdW-DF2": -2.8, "r²SCAN+rVV10": -3.13, "optB88-vdW": -3.04, "BEEF-vdW": -2.29}, {"member": "R = benzyl", "note": "One of the face's O has moved by 2.1 Å under the layer, and the values include that change of the face.", "rev-vdW-DF2": -2.95, "r²SCAN+rVV10": -3.31, "optB88-vdW": -3.23, "BEEF-vdW": -2.36}, {"member": "R = octyl", "note": "One of the face's O has moved by 2.1 Å under the layer, and the values include that change of the face.", "rev-vdW-DF2": -3.11, "r²SCAN+rVV10": -3.43, "optB88-vdW": -3.51, "BEEF-vdW": -2.52}, {"member": "R = 1H,1H,2H,2H-perfluorodecyl", "note": "One of the face's O has moved by 2.1 Å under the layer, and the values include that change of the face.", "rev-vdW-DF2": -3.21, "r²SCAN+rVV10": -3.63, "optB88-vdW": -3.74, "BEEF-vdW": -2.91}, {"member": "R = 11-aminoundecyl", "note": "One of the face's O has moved by 2.1 Å under the layer, and the values include that change of the face.", "rev-vdW-DF2": -3.32, "r²SCAN+rVV10": -3.62, "optB88-vdW": -3.82, "BEEF-vdW": -2.75}, {"member": "R = 11-hydroxyundecyl", "note": "One of the face's O has moved by 2.1 Å under the layer, and the values include that change of the face.", "rev-vdW-DF2": -3.31, "r²SCAN+rVV10": -3.62, "optB88-vdW": -3.82, "BEEF-vdW": -2.69}, {"member": "R = undec-10-enyl", "note": "One of the face's O has moved by 2.1 Å under the layer, and the values include that change of the face.", "rev-vdW-DF2": -3.19, "r²SCAN+rVV10": -3.49, "optB88-vdW": -3.67, "BEEF-vdW": -2.62}, {"member": "R = undecyl", "note": "One of the face's O has moved by 2.1 Å under the layer, and the values include that change of the face.", "rev-vdW-DF2": -3.23, "r²SCAN+rVV10": -3.54, "optB88-vdW": -3.71, "BEEF-vdW": -2.68}, {"member": "R = 12,12,12-trifluorododecyl", "note": "One of the face's O has moved by 2.0 Å under the layer, and the values include that change of the face.", "rev-vdW-DF2": -3.36, "r²SCAN+rVV10": -3.67, "optB88-vdW": -3.89, "BEEF-vdW": -2.85}, {"member": "R = biphenyl-4-yl", "note": "One of the face's O has moved by 2.1 Å under the layer, and the values include that change of the face.", "rev-vdW-DF2": -3.03, "r²SCAN+rVV10": -3.35, "optB88-vdW": -3.39, "BEEF-vdW": -2.48}, {"member": "R = dodecyl", "note": "One of the face's O has moved by 2.0 Å under the layer, and the values include that change of the face.", "rev-vdW-DF2": -3.33, "r²SCAN+rVV10": -3.61, "optB88-vdW": -3.82, "BEEF-vdW": -2.82}, {"member": "R = octadecyl", "note": "One of the face's O has moved by 1.8 Å under the layer, and the values include that change of the face.", "rev-vdW-DF2": -3.79, "r²SCAN+rVV10": -4.07, "optB88-vdW": -4.52, "BEEF-vdW": -3.15}], "agreement": {"margin": 0.1, "all methods": {"on_each_member's_sign": {"agree": 16, "disagree": 0}, "on_each_pair's_order": {"agree": 85, "disagree": 1, "too_close_to_tell": 34}}, "r²SCAN+rVV10 against rev-vdW-DF2": {"on_each_member's_sign": {"agree": 16, "disagree": 0}, "on_each_pair's_order": {"agree": 91, "disagree": 0, "too_close_to_tell": 29}, "mean_difference": -0.328, "mean_absolute_difference_as_percent_of_the_mean_size": 10.5, "mean_absolute_difference_in_changes_between_members_as_percent_of_their_mean_size": 13.8}, "optB88-vdW against rev-vdW-DF2": {"on_each_member's_sign": {"agree": 16, "disagree": 0}, "on_each_pair's_order": {"agree": 95, "disagree": 0, "too_close_to_tell": 25}, "mean_difference": -0.417, "mean_absolute_difference_as_percent_of_the_mean_size": 13.4, "mean_absolute_difference_in_changes_between_members_as_percent_of_their_mean_size": 51.1}, "BEEF-vdW against rev-vdW-DF2": {"on_each_member's_sign": {"agree": 16, "disagree": 0}, "on_each_pair's_order": {"agree": 85, "disagree": 1, "too_close_to_tell": 34}, "mean_difference": 0.527, "mean_absolute_difference_as_percent_of_the_mean_size": 16.9, "mean_absolute_difference_in_changes_between_members_as_percent_of_their_mean_size": 28.2}}}, {"quantity": "the change of work function, in eV", "methods_and_checks": ["Plane-wave PAW DFT in VASP 6.6.1, at 0 K with no vibrations. rev-vdW-DF2 relaxed the structures, and r²SCAN+rVV10, optB88-vdW and BEEF-vdW are single points on those. These calculations missed our marks against measured monolayers, as their changes of work function are off by 69 to 87%, mostly too negative, and their energies are unchecked. A second, harder search of 55 random layers found a packing over 0.1 eV lower for 3 of them, by up to 0.3 eV (16%). It moved their changes of work function, which depend strongly on the packing, by about 0.14 eV (12%) on average, and by up to 1.6 eV."], "members": [{"member": "R = ethyl", "note": "One of the face's O has moved by 2.1 Å under the layer, and the values include that change of the face.", "rev-vdW-DF2": -2.08, "r²SCAN+rVV10": -2.12, "optB88-vdW": -2.08, "BEEF-vdW": -2.03}, {"member": "R = butyl", "note": "One of the face's O has moved by 2.1 Å under the layer, and the values include that change of the face.", "rev-vdW-DF2": -2.03, "r²SCAN+rVV10": -2.06, "optB88-vdW": -2.03, "BEEF-vdW": -1.98}, {"member": "R = 1H,1H,2H,2H-perfluorohexyl", "note": "One of the face's O has moved by 2.1 Å under the layer, and the values include that change of the face.", "rev-vdW-DF2": -1.62, "r²SCAN+rVV10": -1.65, "optB88-vdW": -1.63, "BEEF-vdW": -1.57}, {"member": "R = pentafluorophenyl", "note": "One of the face's O has moved by 2.0 Å under the layer, and the values include that change of the face.", "rev-vdW-DF2": -1.2, "r²SCAN+rVV10": -1.25, "optB88-vdW": -1.2, "BEEF-vdW": -1.13}, {"member": "R = phenyl", "note": "One of the face's O has moved by 2.1 Å under the layer, and the values include that change of the face.", "rev-vdW-DF2": -2.34, "r²SCAN+rVV10": -2.38, "optB88-vdW": -2.36, "BEEF-vdW": -2.3}, {"member": "R = benzyl", "note": "One of the face's O has moved by 2.1 Å under the layer, and the values include that change of the face.", "rev-vdW-DF2": -1.83, "r²SCAN+rVV10": -1.86, "optB88-vdW": -1.84, "BEEF-vdW": -1.79}, {"member": "R = octyl", "note": "One of the face's O has moved by 2.1 Å under the layer, and the values include that change of the face.", "rev-vdW-DF2": -1.94, "r²SCAN+rVV10": -1.97, "optB88-vdW": -1.94, "BEEF-vdW": -1.89}, {"member": "R = 1H,1H,2H,2H-perfluorodecyl", "note": "One of the face's O has moved by 2.1 Å under the layer, and the values include that change of the face.", "rev-vdW-DF2": -1.28, "r²SCAN+rVV10": -1.3, "optB88-vdW": -1.28, "BEEF-vdW": -1.22}, {"member": "R = 11-aminoundecyl", "note": "One of the face's O has moved by 2.1 Å under the layer, and the values include that change of the face.", "rev-vdW-DF2": -1.77, "r²SCAN+rVV10": -1.8, "optB88-vdW": -1.77, "BEEF-vdW": -1.72}, {"member": "R = 11-hydroxyundecyl", "note": "One of the face's O has moved by 2.1 Å under the layer, and the values include that change of the face.", "rev-vdW-DF2": -2.04, "r²SCAN+rVV10": -2.08, "optB88-vdW": -2.04, "BEEF-vdW": -1.99}, {"member": "R = undec-10-enyl", "note": "One of the face's O has moved by 2.1 Å under the layer, and the values include that change of the face.", "rev-vdW-DF2": -1.8, "r²SCAN+rVV10": -1.82, "optB88-vdW": -1.8, "BEEF-vdW": -1.75}, {"member": "R = undecyl", "note": "One of the face's O has moved by 2.1 Å under the layer, and the values include that change of the face.", "rev-vdW-DF2": -2.06, "r²SCAN+rVV10": -2.09, "optB88-vdW": -2.06, "BEEF-vdW": -2.01}, {"member": "R = 12,12,12-trifluorododecyl", "note": "One of the face's O has moved by 2.0 Å under the layer, and the values include that change of the face.", "rev-vdW-DF2": -0.96, "r²SCAN+rVV10": -0.98, "optB88-vdW": -0.96, "BEEF-vdW": -0.91}, {"member": "R = biphenyl-4-yl", "note": "One of the face's O has moved by 2.1 Å under the layer, and the values include that change of the face.", "rev-vdW-DF2": -2.19, "r²SCAN+rVV10": -2.22, "optB88-vdW": -2.2, "BEEF-vdW": -2.15}, {"member": "R = dodecyl", "note": "One of the face's O has moved by 2.0 Å under the layer, and the values include that change of the face.", "rev-vdW-DF2": -2.07, "r²SCAN+rVV10": -2.1, "optB88-vdW": -2.07, "BEEF-vdW": -2.02}, {"member": "R = octadecyl", "note": "One of the face's O has moved by 1.8 Å under the layer, and the values include that change of the face.", "rev-vdW-DF2": -1.89, "r²SCAN+rVV10": -1.92, "optB88-vdW": -1.89, "BEEF-vdW": -1.84}], "agreement": {"margin": 0.3, "all methods": {"on_each_member's_sign": {"agree": 16, "disagree": 0}, "on_each_pair's_order": {"agree": 58, "disagree": 0, "too_close_to_tell": 62}}, "r²SCAN+rVV10 against rev-vdW-DF2": {"on_each_member's_sign": {"agree": 16, "disagree": 0}, "on_each_pair's_order": {"agree": 58, "disagree": 0, "too_close_to_tell": 62}, "mean_difference": -0.0313, "mean_absolute_difference_as_percent_of_the_mean_size": 1.7, "mean_absolute_difference_in_changes_between_members_as_percent_of_their_mean_size": 2.0}, "optB88-vdW against rev-vdW-DF2": {"on_each_member's_sign": {"agree": 16, "disagree": 0}, "on_each_pair's_order": {"agree": 58, "disagree": 0, "too_close_to_tell": 62}, "mean_difference": -0.00313, "mean_absolute_difference_as_percent_of_the_mean_size": 0.2, "mean_absolute_difference_in_changes_between_members_as_percent_of_their_mean_size": 1.3}, "BEEF-vdW against rev-vdW-DF2": {"on_each_member's_sign": {"agree": 16, "disagree": 0}, "on_each_pair's_order": {"agree": 58, "disagree": 0, "too_close_to_tell": 62}, "mean_difference": 0.05, "mean_absolute_difference_as_percent_of_the_mean_size": 2.7, "mean_absolute_difference_in_changes_between_members_as_percent_of_their_mean_size": 1.6}}}]}